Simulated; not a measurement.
{"material": "I-43m Ca₄Al₆O₁₃(100) on Pa-3 RuTe₂(100)", "family": "junctions of semiconductors and insulators", "design": {"substrate": "RuTe2", "film": "Ca4Al6O13", "fit": 1}, "method": "One abrupt interface between two stoichiometric slabs in vacuum, at 0 K, with the film strained to the substrate. Indices are on the axes of each space group's standard setting. Each crystal was relaxed beforehand in r²SCAN+rVV10 in VASP. The learned potential PET-MAD ranked its faces and endings, and with D3 chose the arrangement, and but for magnetic metals and some other magnets set the film's thinning and inner displacements and each slab's far face, which DFT holds as they are. r²SCAN+rVV10 in our DFT code (PAW, 480 eV, dipole correction) relaxed up to 6 Å on each side of the interface, and the same atoms of each slab alone, for up to three pairs of endings. The values are those of the pair with the highest work of separation less the cost of its two cuts, which is the potential's less what the bare slabs gain in DFT. Band edges are those of the unstrained bulk crystals in HSE06, plus any spin–orbit shift from r²SCAN in VASP, lined up by the atoms' potentials in each slab's middle, and followed to the interface along any field there.", "check_against_measurements": {"summary": "The valence offsets were compared with published measurements on 103 pairs, whatever face was measured, and the conduction offsets on 40, many of them derived from measured gaps. They were 0.91 and 0.93 eV off (root mean square). Half of the valence offsets were within 0.38 eV, but 19 missed by over 1 eV, and the worst by 3.9 eV. Sorted afterwards, those with a face that is said to be made neutral by a partly filled plane, or with a warning of a field, did no better than predicting no change, and those with a gap of over 6 eV were about 1.2 eV off. The work and the dipole are unchecked. About a fifth of the library was added after this comparison: most of its magnets, ordered alloys and semimetals, every crystal of over 24 atoms, and those with Pr, Nd or a noble gas.", "properties": {"valence offset": {"bar": "missed, with a mean error in a change of 0.92 eV, against a bar of 0.35 and 1.76 for predicting no change", "least_change_taken_as_resolved": "0.95 eV"}, "conduction offset": {"bar": "missed, with a mean error in a change of 0.70 eV, against a bar of 0.35 and 1.42 for predicting no change", "least_change_taken_as_resolved": "0.95 eV"}}}, "warnings": ["Nothing tests how far the two crystals would react in time, or whether this interface could be grown. Other faces, endings or oxygen contents can give very different values."], "caution": "Some of these results are doubtful; see the notes after them.", "substrate": {"formula": "RuTe2", "space_group": "Pa-3", "lattice_lengths_A": [6.417, 6.417, 6.417], "face": "(100)", "cells_in_the_ending": 1, "outer_planes_before_relaxing": "Te₂, Ru₂ at 0.8 Å, Te₂ at 1.6 Å", "on_the_relaxed_bare_face": "each element's outermost atom lies at a depth of 0.0 Å for Te and 0.9 Å for Ru", "hse06_gap_eV": 0.7, "r2scan_rvv10_gap_without_spin_orbit_coupling_eV": 0.26, "spin_orbit_coupling_included": true, "bare_ionisation_energy_eV": 5.64, "bare_electron_affinity_eV": 4.94}, "film": {"formula": "Ca4Al6O13", "space_group": "I-43m", "lattice_lengths_A": [8.784, 8.784, 8.784], "face": "(100)", "cells_in_the_ending": 1, "outer_planes_before_relaxing": "CaO, Al at 1.0 Å, CaO₃ at 1.9 Å, O₂ at 2.4 Å (the cut goes through a plane of Ca₂O₄, and leaves it partly filled, with CaO)", "on_the_relaxed_bare_face": "each element's outermost atom lies at a depth of 0.0 Å for Ca, 0.5 Å for O and 1.0 Å for Al", "note": "The lattice lengths are the unstrained crystal's, and the bare levels the strained film's.", "hse06_gap_eV": 5.6, "r2scan_rvv10_gap_without_spin_orbit_coupling_eV": 4.43, "spin_orbit_coupling_included": false, "bare_ionisation_energy_eV": 6.94, "bare_electron_affinity_eV": 1.35}, "fit": "1 cell of Ca₄Al₆O₁₃(100) on 2 of RuTe₂(100), with [001] along [011], in 82.4 Å² and 199 atoms; the film is strained by +3.3% and +3.3% in the plane and −4.2% along its normal", "values": {"valence_offset_eV": -1.71, "conduction_offset_eV": 3.18, "work_of_separation_J_per_m2": 0.53, "shortest_distance_across_A": 2.15, "interface_dipole_eV": -0.4, "alignment": "straddling (type I), with the lower conduction edge in RuTe₂ and the higher valence edge in RuTe₂"}, "standard_errors": {}, "definitions": {"valence_offset_eV": "The film's valence edge less the substrate's.", "conduction_offset_eV": "The film's conduction edge less the substrate's.", "work_of_separation_J_per_m2": "The energy to part the interface into two relaxed slabs, with the film still strained.", "shortest_distance_across_A": "The shortest distance between an atom of the substrate and one of the film.", "interface_dipole_eV": "How far joining raises the film's levels against the substrate's, from where a common vacuum level puts them."}, "search": ["the learned potential PET-MAD, with D3's dispersion, relaxed 32 placings, and has a work of separation of 0.61 J/m² for this one", "RuTe₂ ends, before relaxing and in one cell of its face, in Te₂, Ru₂ at 0.8 Å, Te₂ at 1.6 Å", "Ca₄Al₆O₁₃ ends, before relaxing and in one cell of its face, in CaO, Al at 1.0 Å, CaO₃ at 1.9 Å, O₂ at 2.4 Å (the cut goes through a plane of Ca₂O₄, and leaves it partly filled, with CaO)"], "other_endings": [], "bonding": "shortest distance across 2.15 Å (O–Ru, the film's atom first); contacts within 1.17 times their covalent radii and 0.7 Å of both atoms' shortest: O–Ru 1.2 per nm² at 2.15 Å, Ca–Te 4.9 per nm² at 3.18–3.45 Å, Ca–Ru 1.2 per nm² at 3.54 Å", "structure": {"cell_A": [[6.417, 6.417, 0.0], [-6.417, 6.417, 0.0], [0.0, 0.0, 57.6]], "symbols": "Te Te Ru Ru Te Te Te Te Ru Ru Te Te Te Te Ru Ru Te Te Te Te Ru Ru Te Te Te Te Ru Ru Te Te Te Te Ru Ru Te Te Te Te Ru Ru Te Te Te Te Ru Ru Te Te Te Te Ru Ru Te Te Te Te Ru Ru Te Te Te Te Ru Ru Te Te Te Te Ru Ru Te Te Te Te Ru Ru Te Te Te Te Ru Ru Te Te O Ca Al Ca O O O O O Al Al Al Al O O O O O O O Ca Ca Al Al Ca Ca O O O O O O Al Al Al Al O O O O O O O Ca Ca Al Al Ca Ca O O O O O O Al Al Al Al O O O O O O O Ca Ca Al Al Ca Ca O O O O O O Al Al Al Al O O O O O O O Ca Ca Al Al Ca Ca O O O O O O Al Al Al Al O O O O O O Ca Al Ca O", "substrate_atoms": 84, "positions_from_the_learned_potential_A": [[4.05, 5.57, 6.74], [-0.86, 8.78, 6.74], [6.34, 6.48, 7.71], [-3.14, 9.69, 7.71], [-4.03, 7.26, 8.29], [0.81, 4.05, 8.29], [4.04, 4.05, 9.98], [-0.83, 7.26, 9.98], [-0.01, 3.21, 10.77], [-3.2, 6.41, 10.77], [2.39, 2.39, 11.58], [0.81, 5.6, 11.58], [4.02, 5.6, 13.16], [-0.81, 8.81, 13.16], [0.0, 0.0, 13.98], [3.21, 3.21, 13.98], [-4.02, 7.23, 14.79], [0.81, 4.02, 14.79], [4.02, 4.02, 16.37], [-0.81, 7.23, 16.37], [0.0, 3.21, 17.18], [-3.21, 6.42, 17.18], [2.39, 2.39, 18.0], [0.81, 5.6, 18.0], [4.02, 5.6, 19.58], [-0.81, 8.81, 19.58], [0.0, 0.0, 20.39], [3.21, 3.21, 20.39], [-4.02, 7.23, 21.21], [0.81, 4.02, 21.21], [4.02, 4.02, 22.79], [-0.82, 7.24, 22.79], [0.0, 3.22, 23.59], [-3.22, 6.43, 23.61], [2.39, 2.4, 24.44], [0.83, 5.59, 24.38], [4.04, 5.58, 25.99], [-0.8, 8.8, 26.04], [0.05, 12.75, 26.67], [3.15, 3.21, 26.77], [-4.11, 7.25, 27.66], [0.76, 4.03, 27.63], [-2.36, 5.57, 6.74], [-0.86, 2.36, 6.74], [-0.08, 6.48, 7.71], [-3.14, 3.27, 7.71], [2.39, 7.26, 8.29], [0.81, 10.47, 8.29], [-2.38, 4.05, 9.98], [-0.83, 0.84, 9.98], [-0.01, 9.62, 10.77], [3.21, 6.41, 10.77], [2.39, 8.81, 11.58], [-5.6, 5.6, 11.58], [-2.39, 5.6, 13.16], [-0.81, 2.39, 13.16], [0.0, 6.42, 13.98], [3.21, 9.63, 13.98], [2.39, 7.23, 14.79], [0.81, 10.44, 14.79], [-2.39, 4.02, 16.37], [5.6, 7.23, 16.37], [0.0, 9.63, 17.18], [3.21, 6.42, 17.18], [2.39, 8.81, 18.0], [-5.6, 5.6, 18.0], [-2.39, 5.6, 19.58], [-0.81, 2.39, 19.58], [0.0, 6.42, 20.39], [3.21, 9.63, 20.39], [2.39, 7.23, 21.21], [0.81, 10.44, 21.21], [-2.39, 4.04, 22.79], [-0.82, 0.83, 22.78], [0.01, 9.64, 23.6], [3.2, 6.43, 23.59], [2.39, 8.8, 24.39], [-5.59, 5.59, 24.39], [-2.41, 5.58, 26.08], [-0.83, 2.35, 26.04], [0.07, 6.33, 26.67], [3.16, 9.56, 26.67], [2.46, 7.22, 27.64], [0.86, 10.45, 27.67], [1.35, 4.79, 50.08], [0.22, 6.55, 50.86], [2.89, 5.5, 49.75], [-3.59, 8.84, 49.66], [-1.88, 7.23, 50.04], [4.13, 4.33, 49.82], [2.95, 7.17, 50.26], [0.6, 7.58, 49.01], [0.62, 10.79, 49.34], [-0.98, 10.59, 48.67], [2.01, 10.64, 48.42], [2.28, 7.68, 48.74], [-1.05, 7.49, 48.52], [1.26, 2.46, 48.19], [2.64, 9.15, 47.86], [-1.41, 9.07, 47.85], [-1.09, 6.16, 47.37], [-3.93, 5.58, 47.54], [2.68, 6.11, 47.89], [5.38, 5.42, 47.42], [-5.76, 6.99, 47.41], [0.73, 4.53, 47.64], [3.89, 5.82, 46.6], [-2.55, 5.85, 46.48], [2.69, 9.05, 45.54], [-1.54, 9.07, 45.62], [4.09, 7.28, 45.64], [3.43, 4.43, 45.64], [-2.35, 4.37, 45.56], [-2.95, 7.3, 45.58], [0.55, 0.85, 45.19], [0.58, 4.42, 45.19], [-1.0, 4.24, 44.45], [2.17, 4.21, 44.45], [-4.28, 7.46, 44.45], [-1.03, 1.07, 44.45], [0.57, 9.06, 44.45], [2.35, 2.63, 43.71], [-1.21, 2.65, 43.7], [5.25, 6.22, 43.24], [2.3, 5.48, 43.23], [-4.11, 6.16, 43.27], [-1.17, 5.54, 43.27], [0.6, 7.01, 43.23], [0.54, 11.1, 43.23], [-2.64, 5.85, 42.34], [3.78, 5.85, 42.34], [2.61, 2.67, 41.47], [-1.47, 2.61, 41.46], [-2.33, 7.32, 41.41], [-2.95, 4.38, 41.41], [4.15, 4.37, 41.45], [3.41, 7.32, 41.45], [0.55, 7.27, 40.98], [0.58, 10.84, 40.98], [-1.0, 10.65, 40.24], [2.17, 10.63, 40.24], [2.14, 7.46, 40.24], [-1.03, 7.49, 40.24], [0.57, 2.64, 40.24], [2.35, 9.04, 39.5], [-1.21, 9.07, 39.5], [-1.17, 6.22, 39.03], [-4.11, 5.48, 39.03], [2.31, 6.16, 39.06], [5.24, 5.54, 39.07], [-5.82, 7.01, 39.02], [0.54, 4.68, 39.02], [3.78, 5.85, 38.14], [-2.64, 5.85, 38.14], [2.61, 9.09, 37.26], [-1.47, 9.03, 37.26], [4.09, 7.32, 37.21], [3.47, 4.38, 37.2], [-2.27, 4.37, 37.24], [-3.01, 7.32, 37.24], [0.55, 0.85, 36.78], [0.58, 4.42, 36.78], [-1.0, 4.24, 36.03], [2.17, 4.21, 36.03], [-4.28, 7.46, 36.03], [-1.03, 1.07, 36.03], [0.57, 9.06, 36.04], [2.35, 2.63, 35.29], [-1.21, 2.65, 35.29], [5.26, 6.26, 34.81], [2.32, 5.52, 34.88], [-4.12, 6.11, 34.88], [-1.2, 5.53, 34.87], [0.57, 6.97, 34.77], [0.48, 11.13, 34.82], [-2.66, 5.83, 33.92], [3.77, 5.89, 33.95], [2.63, 2.76, 33.01], [-1.35, 2.54, 33.04], [-2.33, 7.27, 33.0], [-2.91, 4.39, 32.89], [4.23, 4.44, 33.11], [3.37, 7.31, 33.0], [0.56, 7.1, 32.49], [0.64, 10.84, 32.54], [-0.99, 10.76, 31.82], [2.15, 10.27, 32.0], [2.16, 7.32, 31.73], [-1.05, 7.48, 31.82], [0.57, 3.19, 32.19], [2.32, 8.91, 31.01], [-1.28, 9.13, 31.26], [-1.12, 6.58, 30.32], [2.31, 5.93, 30.64], [5.14, 5.47, 30.54], [0.31, 4.9, 30.86], [3.66, 5.35, 29.7], [-1.54, 8.52, 29.2], [3.59, 3.93, 28.72]], "relaxed_positions_A": [[4.05, 5.57, 6.74], [-0.86, 8.78, 6.74], [6.34, 6.48, 7.71], [-3.14, 9.69, 7.71], [-4.03, 7.26, 8.29], [0.81, 4.05, 8.29], [4.04, 4.05, 9.98], [-0.83, 7.26, 9.98], [-0.01, 3.21, 10.77], [-3.2, 6.41, 10.77], [2.39, 2.39, 11.58], [0.81, 5.6, 11.58], [4.02, 5.6, 13.16], [-0.81, 8.81, 13.16], [0.0, 0.0, 13.98], [3.21, 3.21, 13.98], [-4.02, 7.23, 14.79], [0.81, 4.02, 14.79], [4.02, 4.02, 16.37], [-0.81, 7.23, 16.37], [0.0, 3.21, 17.18], [-3.21, 6.42, 17.18], [2.39, 2.39, 18.0], [0.81, 5.6, 18.0], [4.02, 5.6, 19.58], [-0.81, 8.81, 19.58], [0.0, 0.0, 20.39], [3.21, 3.21, 20.39], [-4.02, 7.23, 21.21], [0.81, 4.02, 21.21], [4.01, 4.02, 22.79], [-0.83, 7.24, 22.78], [-0.01, 3.22, 23.61], [-3.22, 6.43, 23.62], [2.39, 2.41, 24.43], [0.8, 5.61, 24.41], [4.01, 5.6, 25.99], [-0.82, 8.82, 26.03], [0.02, 12.8, 26.68], [3.16, 3.22, 26.76], [-4.11, 7.29, 27.66], [0.8, 4.07, 27.59], [-2.36, 5.57, 6.74], [-0.86, 2.36, 6.74], [-0.08, 6.48, 7.71], [-3.14, 3.27, 7.71], [2.39, 7.26, 8.29], [0.81, 10.47, 8.29], [-2.38, 4.05, 9.98], [-0.83, 0.84, 9.98], [-0.01, 9.62, 10.77], [3.21, 6.41, 10.77], [2.39, 8.81, 11.58], [-5.6, 5.6, 11.58], [-2.39, 5.6, 13.16], [-0.81, 2.39, 13.16], [0.0, 6.42, 13.98], [3.21, 9.63, 13.98], [2.39, 7.23, 14.79], [0.81, 10.44, 14.79], [-2.39, 4.02, 16.37], [5.6, 7.23, 16.37], [0.0, 9.63, 17.18], [3.21, 6.42, 17.18], [2.39, 8.81, 18.0], [-5.6, 5.6, 18.0], [-2.39, 5.6, 19.58], [-0.81, 2.39, 19.58], [0.0, 6.42, 20.39], [3.21, 9.63, 20.39], [2.39, 7.23, 21.21], [0.81, 10.44, 21.21], [-2.4, 4.04, 22.79], [-0.82, 0.82, 22.78], [-0.01, 9.64, 23.61], [3.2, 6.43, 23.6], [2.39, 8.81, 24.4], [-5.61, 5.6, 24.4], [-2.42, 5.61, 26.07], [-0.84, 2.38, 26.03], [0.03, 6.37, 26.71], [3.15, 9.59, 26.67], [2.39, 7.29, 27.6], [0.86, 10.51, 27.63], [1.39, 4.76, 50.05], [0.26, 6.52, 50.83], [2.94, 5.47, 49.72], [-3.54, 8.81, 49.62], [-1.83, 7.2, 50.01], [4.18, 4.3, 49.79], [3.0, 7.14, 50.23], [0.65, 7.55, 48.98], [0.67, 10.76, 49.31], [-0.93, 10.56, 48.64], [2.05, 10.61, 48.39], [2.33, 7.65, 48.71], [-1.0, 7.46, 48.49], [1.3, 2.43, 48.16], [2.69, 9.12, 47.83], [-1.37, 9.04, 47.81], [-1.04, 6.13, 47.34], [-3.89, 5.55, 47.5], [2.72, 6.08, 47.86], [5.42, 5.39, 47.39], [-5.72, 6.96, 47.38], [0.78, 4.5, 47.6], [3.94, 5.79, 46.57], [-2.5, 5.82, 46.45], [2.74, 9.02, 45.5], [-1.49, 9.04, 45.59], [4.13, 7.25, 45.61], [3.48, 4.4, 45.61], [-2.3, 4.34, 45.53], [-2.9, 7.27, 45.55], [0.6, 0.82, 45.16], [0.63, 4.39, 45.16], [-0.96, 4.21, 44.41], [2.21, 4.18, 44.42], [-4.23, 7.43, 44.41], [-0.98, 1.04, 44.42], [0.61, 9.03, 44.42], [2.39, 2.6, 43.67], [-1.17, 2.62, 43.67], [5.3, 6.19, 43.2], [2.35, 5.44, 43.2], [-4.06, 6.13, 43.24], [-1.13, 5.51, 43.24], [0.64, 6.98, 43.2], [0.58, 11.07, 43.2], [-2.59, 5.82, 42.31], [3.82, 5.82, 42.31], [2.66, 2.64, 41.43], [-1.43, 2.58, 41.43], [-2.28, 7.29, 41.38], [-2.9, 4.35, 41.38], [4.2, 4.34, 41.42], [3.45, 7.29, 41.42], [0.6, 7.24, 40.95], [0.63, 10.81, 40.95], [-0.96, 10.62, 40.21], [2.21, 10.6, 40.21], [2.18, 7.43, 40.21], [-0.98, 7.46, 40.21], [0.61, 2.61, 40.21], [2.39, 9.01, 39.47], [-1.17, 9.04, 39.46], [-1.12, 6.19, 39.0], [-4.07, 5.44, 39.0], [2.35, 6.13, 39.03], [5.29, 5.51, 39.04], [-5.77, 6.98, 38.99], [0.58, 4.65, 38.99], [3.82, 5.82, 38.1], [-2.59, 5.82, 38.1], [2.66, 9.06, 37.23], [-1.43, 9.0, 37.22], [4.13, 7.29, 37.17], [3.51, 4.35, 37.17], [-2.22, 4.34, 37.21], [-2.97, 7.29, 37.21], [0.6, 0.82, 36.75], [0.63, 4.39, 36.75], [-0.96, 4.21, 36.0], [2.21, 4.18, 36.0], [-4.23, 7.43, 36.0], [-0.98, 1.04, 36.0], [0.61, 9.03, 36.0], [2.39, 2.6, 35.26], [-1.17, 2.62, 35.26], [5.3, 6.23, 34.77], [2.36, 5.49, 34.84], [-4.06, 6.1, 34.84], [-1.15, 5.51, 34.84], [0.62, 6.95, 34.73], [0.54, 11.12, 34.85], [-2.6, 5.81, 33.88], [3.81, 5.85, 33.91], [2.64, 2.7, 32.99], [-1.29, 2.49, 33.02], [-2.28, 7.23, 32.92], [-2.84, 4.35, 32.87], [4.25, 4.39, 33.06], [3.41, 7.27, 32.96], [0.59, 7.03, 32.43], [0.69, 10.79, 32.58], [-0.92, 10.71, 31.83], [2.19, 10.22, 32.02], [2.21, 7.29, 31.69], [-1.0, 7.45, 31.75], [0.61, 3.17, 32.17], [2.34, 8.89, 31.0], [-1.18, 9.1, 31.19], [-1.06, 6.57, 30.23], [2.37, 5.9, 30.6], [5.23, 5.46, 30.57], [0.35, 4.89, 30.87], [3.74, 5.24, 29.79], [-1.48, 8.47, 29.12], [3.67, 3.9, 28.73]], "largest_force_eV_per_A": 0.054}, "notes_on_the_results": {"warnings": ["Ca₄Al₆O₁₃'s bare levels, and so the dipole, are those of its partly filled plane, and may be far from a real surface's. So may the line-up, where the crystals hardly bond.", "Alone, the slab of Ca₄Al₆O₁₃ has rearranged, moving an atom of O by 2.0 Å. Its bare levels are that slab's, and the work is measured against it."]}, "run_times": ["structure search with the learned potential PET-MAD and D3 (199 atoms): 869 s on 16 vCPUs (AMD EPYC).", "r²SCAN+rVV10 potentials and edges of a bulk crystal in our DFT code, 2 runs (12 to 23 atoms): 9 to 21 s each on 16 vCPUs (AMD EPYC, Intel Xeon).", "HSE06 band edges of a bulk crystal in our DFT code, 2 runs (12 to 23 atoms): 16 to 90 s each on 16 vCPUs (AMD EPYC, Intel Xeon).", "r²SCAN+rVV10 relaxation of a slab in our DFT code, 3 runs (84 to 199 atoms): 78 to 641 s each on 16 vCPUs (AMD EPYC, Intel Xeon).", "r²SCAN+rVV10 single point of a slab in our DFT code (199 atoms): 652 s on 60 vCPUs (AMD EPYC).", "r²SCAN+rVV10 single point of a slab in our DFT code, 2 runs (84 to 115 atoms): 116 to 133 s each on 16 vCPUs (AMD EPYC, Intel Xeon)."]}